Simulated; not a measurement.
{"formula": "Li2SrGeO4", "space_group": "P3_121", "property": "Bader charges", "method": {"name": "r²SCAN, with Bader's analysis of the density", "program": "our DFT code", "known_error": "In our tests on over 100 crystals, our DFT code's and VASP's mean charges of an element differed by 0.01 e in the median, and by about 0.3 e at most, in perchlorates, where our DFT code's match a calculation with all the electrons."}, "notes": ["A Bader charge is not an oxidation state: in a salt it's usually smaller, and in an alloy it also counts how the atoms share the space.", "Our own script averages the atoms' charges, and gives any maximum of the density on a bond between two like atoms of a non-metal or metalloid to those atoms.", "The remaining notes are on the crystal's structure and ground state.", "The gap in r²SCAN is typically 20 to 30% too narrow, by our tests."], "values": {"mean_charges_e": {"Li": 0.89, "Sr": 1.62, "Ge": 2.38, "O": -1.45}, "mean_basin_volumes_Å3": {"Li": 3.0, "Sr": 16.7, "Ge": 8.1, "O": 16.2}}, "structure": {"cell": {"a": 5.115, "c": 12.643}, "sites": [["Li", "6c", 0.0692, 0.4127, 0.4205], ["Sr", "3a", 0.415, 0, "1/3"], ["Ge", "3b", 0.2824, 0, "5/6"], ["O", "6c", 0.0453, 0.5069, 0.055], ["O", "6c", 0.0834, 0.7611, 0.4978]], "relaxed_in": "r²SCAN", "starting_structure": "a guess, made by putting other elements into another crystal's structure, and relaxing or resizing it with learned potentials"}, "ground_state": {"method": "r²SCAN", "program": "our DFT code", "energy_above_hull_meV_per_atom": 0, "magnetic_order": "none"}, "run_times": {"this_property": ["Our DFT code, r²SCAN single point with Bader charges (24 atoms, 144 k-points): 51 s on 4 vCPUs (Intel Xeon)."]}}